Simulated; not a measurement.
{"property": "nucleation of a metal on a surface: a small cluster, flat against heaped", "metal": "W", "atoms": 4, "substrate": "bare tetragonal W₂N(001), of the β-Mo₂N type", "series": ["W clusters on bare tetragonal W₂N(001), of the β-Mo₂N type, by the number of atoms", "Clusters of 4 atoms on bare tetragonal W₂N(001), of the β-Mo₂N type, by the metal", "Clusters of 4 W atoms, by the substrate"], "slab": "The slab was cut from the bulk crystal, with 4 atomic layers. The lowest 2 are held at the bulk's places. Its cell has 96 atoms. This ordered crystal is a model of the cubic phase, whose N atoms are disordered. So a structure in which the slab's atoms have moved far can count some of that gain as binding.", "method": "Plane-wave PAW DFT, with a dipole correction, a 3×3 k-mesh and 0.15 eV of Gaussian smearing, from which the energies are extrapolated to none. PBEsol (cutoff 510 eV) chose the structures. r²SCAN+rVV10 (510 eV) and RPBE (510 eV) relaxed those again wherever they give a value, with no wider search. All are on r²SCAN+rVV10's lattice. In the DFT code each final energy had a search for lower electronic states with collinear spins, which doesn't try every magnetic order. There is no spin–orbit, zero-point or thermal term, and no vibrations were calculated. The free atom is in each method's lowest state, which needn't be the real atom's.", "search": "The learned potentials PET-MAD-S v1.6.0 and PET-OMat-S v1.0.0 (with D3) and a third one relaxed 466 random, grown and altered starts, and any that split or came within 4.3 Å of its periodic image was dropped. PBEsol at 450 eV on a 2×2 k-mesh shifted off Γ began to relax 20 of their low structures, and went on with 8, of which 4 had the full settings. A potential also chose some of the relaxations' steps, but every structure here ends on DFT's own forces (at most 0.06 eV/Å, or 0.08 in the other relaxed methods).", "definitions": "A cluster is heaped if an atom sits on top of others, or stands over 1.2 Å above one and clearly further from the slab, so an upright one counts. Any other is called flat, and can be tilted, puckered or even three-dimensional. Either may be a saddle. One under which a bond of the slab has parted counts apart, as reacted. Reactions, alloying and defects weren't searched for. But for their difference, the energies are of the lower of flat and heaped, and a positive binding is a gain.", "known_errors": "This method missed our own marks against measurements. In r²SCAN+rVV10, dimers' binding on metals had a median error of 47% (0.09 eV; always guessing the measured median gives 34%), too strong in 6 of 14, with the right sign in 10 of 11 changes over 0.1 eV. Lone atoms' binding, nearly all on metals, had a median error of 26% (0.53 eV; always guessing the measured median gives 15%), too strong in 21 of 26, with the right sign in 48 of 62 changes over 0.1 eV. Whether the flat cluster of six is the lower gave the observed wetting in 50 of 59 pairs, and wrongly said 'wets' in 9 and 'does not wet' in 0, while guessing that metals alone are wetted gets 50. No nitride, silica or passivated face was among these. A search of twice the effort from another seed, on 25 random pairs of this sort, ended over 0.1 eV lower for 8 of 129 structures and as much higher for 1 (by at most 1.2 eV, or 11% of that one's binding against free atoms). It found 6 forms that the first hadn't, and missed 3. With a denser mesh (and a metal one layer thicker) or a wider sheet, the binding per atom of 12 clusters of four against free atoms moved by at most 0.09 eV (2%). Heaped less flat moved by at most 0.11 eV (10% of its mean size), but for one case whose new search missed the lowest heap, by 2.0 eV.", "doubts": ["Some of these results are doubtful; see the notes after them."], "energies_eV": {"heaped less flat, for the whole cluster (positive if flat is lower)": {"PBEsol": 1.43, "r²SCAN+rVV10": 1.41, "RPBE": 0.73}, "binding per atom, against lone adatoms": {"PBEsol": 0.79, "r²SCAN+rVV10": 0.83, "RPBE": 0.74}, "binding of the last atom, against a lone adatom": {"PBEsol": 1.23, "r²SCAN+rVV10": 1.24, "RPBE": 1.23}, "energy per atom over the bulk metal": {"PBEsol": 1.69, "r²SCAN+rVV10": 1.72, "RPBE": 1.75}, "binding per atom, against free atoms": {"PBEsol": 7.45, "r²SCAN+rVV10": 6.63, "RPBE": 5.9}, "binding against two clusters, of 2 and 2 atoms": {"PBEsol": 2.13, "r²SCAN+rVV10": 2.0, "RPBE": 2.24}}, "agreement_on_the_sign": {"heaped less flat, for the whole cluster (positive if flat is lower)": "all 3 methods agree", "binding per atom, against lone adatoms": "all 3 methods agree"}, "reacted_over_the_lowest_intact_in_PBEsol_eV": -3.55, "structures_in_PBEsol": {"surface_cell_ang": [[12.1, 0.0], [0.0, 12.1]], "flat": {"shape": "planar", "raised_atoms": 0, "distances_between_neighbours_ang": [2.54, 2.57, 2.67], "each_atom's_nearest_in_the_slab_ang": ["W 2.52, W 2.54, W 2.70, W 2.87", "W 2.51, W 2.53, W 2.67, W 2.80", "N 1.96", "W 2.43, W 2.59"], "heights_over_the_clean_slab's_highest_atom_but_H_ang": [1.28, 1.22, 1.49, 1.58], "largest_move_of_a_slab_atom_but_H_ang": 0.48, "bader_charge_e": -0.01, "atoms'_Hirshfeld_moments_muB": [0.0, 0.0, 0.0, 0.0], "moment_of_the_cell_muB": 0.0, "work_function_eV": 4.14, "binding_within_the_cluster_lifted_off_and_frozen_eV": 9.84, "binding_of_that_frozen_cluster_to_the_slab_eV": 19.96, "distance_to_its_periodic_image_ang": 6.9, "atoms_from_its_middle_ang": ["W 0.18 -1.94 -0.11", "W -2.67 0.82 -0.17", "W -0.02 0.62 0.09", "W 2.52 0.51 0.19"], "nearest_slab_atoms_ang": ["N 0.18 1.00 -1.82", "W 1.71 -0.73 -1.74", "W -1.70 -1.05 -1.54", "W -1.43 2.39 -1.72", "W 1.81 2.30 -1.54", "W -4.38 2.28 -1.62", "W 1.54 -3.72 -1.63", "W -4.52 -0.69 -1.65", "W -1.38 -3.80 -1.64", "W 4.57 -0.62 -1.62", "W -2.95 0.78 -3.35", "W 4.60 2.26 -1.67", "W 0.01 -2.34 -3.41", "N 3.20 -2.31 -1.58", "N -2.99 3.93 -1.46"]}, "heaped": {"shape": "three-dimensional", "raised_atoms": 1, "distances_between_neighbours_ang": [2.45, 2.46, 2.48, 2.62, 2.62, 3.07], "each_atom's_nearest_in_the_slab_ang": ["W 2.51, W 2.71, W 2.80", "W 2.51, W 2.72, W 2.81", "N 2.05", "W 3.88"], "heights_over_the_clean_slab's_highest_atom_but_H_ang": [1.54, 1.54, 1.58, 3.41], "largest_move_of_a_slab_atom_but_H_ang": 0.47, "bader_charge_e": 0.36, "atoms'_Hirshfeld_moments_muB": [0.0, 0.0, 0.0, 0.0], "moment_of_the_cell_muB": 0.0, "work_function_eV": 4.02, "binding_within_the_cluster_lifted_off_and_frozen_eV": 15.39, "binding_of_that_frozen_cluster_to_the_slab_eV": 12.97, "distance_to_its_periodic_image_ang": 9.5, "atoms_from_its_middle_ang": ["W 0.63 1.54 -0.48", "W -1.54 -0.63 -0.47", "W 1.04 -1.05 -0.43", "W -0.14 0.14 1.39"], "nearest_slab_atoms_ang": ["N 1.03 -1.04 -2.49", "W -0.46 0.45 -2.46", "W 2.56 0.65 -2.16", "W -0.66 -2.57 -2.16", "W -0.49 3.44 -2.21", "W -3.45 0.47 -2.21", "W 2.54 -2.55 -2.36", "W 2.42 3.49 -2.27", "W -3.50 -2.43 -2.27", "N -2.18 2.17 -2.12"]}, "reacted": {"shape": "planar", "distances_between_neighbours_ang": [2.54, 2.58, 2.59, 3.12], "each_atom's_nearest_in_the_slab_ang": ["N 1.93", "N 1.97", "W 2.73, W 2.80, W 2.88, W 3.11", "N 1.97"], "heights_over_the_clean_slab's_highest_atom_but_H_ang": [1.34, 1.39, 1.61, 1.36], "slab_bonds_parted": {"N–W": 9}, "largest_move_of_a_slab_atom_but_H_ang": 1.87, "bader_charge_e": 0.85, "atoms'_Hirshfeld_moments_muB": [0.4, 0.0, 0.6, 0.0], "moment_of_the_cell_muB": 1.2, "work_function_eV": 4.28, "distance_to_its_periodic_image_ang": 7.0, "atoms_from_its_middle_ang": ["W -0.75 -2.66 -0.09", "W 1.86 0.32 -0.04", "W -0.68 -0.09 0.19", "W -0.44 2.43 -0.06"], "nearest_slab_atoms_ang": ["N -0.67 -4.57 -0.36", "N 3.79 0.02 -0.31", "N -0.66 4.36 -0.34", "W 0.87 1.54 -1.96", "W -2.26 -1.52 -1.75", "W 0.85 -1.43 -1.63", "W -2.21 1.38 -1.64", "W -2.20 -4.64 -1.64", "W 3.95 1.56 -1.64", "W 0.85 4.57 -1.64", "W 0.80 -4.59 -1.72", "W -2.08 4.49 -1.71", "W 3.91 -1.38 -1.65"]}}, "lone_adatom": {"binding_against_the_free_atom_eV": {"PBEsol": 6.66, "r²SCAN+rVV10": 5.8, "RPBE": 5.16}, "in_PBEsol": {"each_atom's_nearest_in_the_slab_ang": ["W 2.53, W 2.53, W 2.60, W 2.60"], "heights_over_the_clean_slab's_highest_atom_but_H_ang": [1.24], "largest_move_of_a_slab_atom_but_H_ang": 0.12, "bader_charge_e": -0.14, "atoms'_Hirshfeld_moments_muB": [0.0], "moment_of_the_cell_muB": 0.0, "work_function_eV": 3.82}}, "free_atom's_unpaired_electrons": {"PBEsol": 6.0, "r²SCAN+rVV10": 6.0, "RPBE": 6.0}, "bulk_metal_cohesive_energy_eV": {"PBEsol": 9.14, "r²SCAN+rVV10": 8.35, "RPBE": 7.66}, "clean_slab_in_PBEsol": {"work_function_eV": 4.0}, "other_runs": "Those of the lone adatom, the clean slab and the other references are in this pair's record of two atoms, and each smaller cluster's in its own.", "notes_on_the_results": {"doubts": ["With 1, 2, 3 and 4 W a reacted structure lies lower in PBEsol, so the intact ones that the energies use are only metastable.", "The clean slab is magnetic in r²SCAN+rVV10, which may be an artefact, and the energies there include whatever of that magnetism the metal quenches."]}, "run_times": ["relaxations with a learned potential, and not DFT, 5 runs (100 atoms): 1 to 18 s each on one shared H100.", "search for a cluster's structures on the learned potential PET-MAD-S v1.6.0 (100 atoms): 819 s on 8 vCPUs (Intel Xeon).", "search for a cluster's structures on the learned potential PET-OMat-S v1.0.0 (100 atoms): 798 s on 8 vCPUs (Intel Xeon).", "PBEsol points of a first look at a cluster, in the DFT code, 10 runs (100 atoms): 119 to 758 s each on 16 vCPUs (AMD EPYC, Intel Xeon).", "PBEsol points of a first look at a cluster (first steps chosen on PET-MAD-S v1.6.0, corrected to them), in the DFT code, 6 runs (100 atoms): 144 to 510 s each on 16 vCPUs (AMD EPYC, Intel Xeon).", "PBEsol points of a first look at a cluster (first steps chosen on PET-OMat-S v1.0.0, corrected to them), in the DFT code, 4 runs (100 atoms): 153 to 353 s each on 16 vCPUs (AMD EPYC, Intel Xeon).", "PBEsol points that relax a cluster, in the DFT code, 3 runs (100 atoms): 65 to 334 s each on 8 vCPUs (AMD EPYC, Intel Xeon).", "PBEsol points that relax a cluster (first steps chosen on PET-MAD-S v1.6.0, corrected to them), in the DFT code, 4 runs (100 atoms): 104 to 792 s each on 8 vCPUs (AMD EPYC, Intel Xeon).", "PBEsol points that relax a cluster (first steps chosen on PET-OMat-S v1.0.0, corrected to them), in the DFT code (100 atoms): 382 s on 16 vCPUs (AMD EPYC).", "PBEsol points that relax a cluster, with the search for lower states, in the DFT code (100 atoms): 356 s on 32 vCPUs (AMD EPYC).", "PBEsol points that relax a cluster, with the search for lower states (first steps chosen on PET-MAD-S v1.6.0, corrected to them), in the DFT code, 2 runs (100 atoms): 1,154 to 1,310 s each on 32 vCPUs (Intel Xeon).", "PBEsol points that relax a cluster, with the search for lower states (first steps chosen on PET-OMat-S v1.0.0, corrected to them), in the DFT code (100 atoms): 407 s on 32 vCPUs (AMD EPYC).", "r²SCAN+rVV10 points that relax a cluster, with the search for lower states (first steps chosen on PET-MAD-S v1.6.0, corrected to them), in the DFT code, 2 runs (100 atoms): 1,132 to 4,740 s each on 32 vCPUs (AMD EPYC).", "RPBE points that relax a cluster, with the search for lower states (first steps chosen on PET-MAD-S v1.6.0, corrected to them), in the DFT code, 2 runs (100 atoms): 783 to 2,385 s each on 32 vCPUs (AMD EPYC 9755, Intel Xeon).", "PBEsol single points of a cluster lifted off its slab, with the search for lower states, in the DFT code, 2 runs (4 atoms): 73 to 181 s each on 8 vCPUs (AMD EPYC, Intel Xeon)."]}